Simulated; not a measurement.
{"material": "Pnnm RuSb₂(010) on R-3m Bi₂Te₂Se(0001)", "family": "junctions of semiconductors and insulators", "design": {"substrate": "Bi2Te2Se", "film": "RuSb2", "fit": 1}, "method": "One abrupt interface between two stoichiometric slabs in vacuum, at 0 K, with the film strained to the substrate. Indices are on the axes of each space group's standard setting. Each crystal was relaxed beforehand in r²SCAN+rVV10 in VASP. The learned potential PET-MAD ranked its faces and endings, and with D3 chose the arrangement, and but for magnetic metals and some other magnets set the film's thinning and inner displacements and each slab's far face, which DFT holds as they are. r²SCAN+rVV10 in our DFT code (PAW, 480 eV, dipole correction) relaxed up to 6 Å on each side of the interface, and the same atoms of each slab alone, for up to three pairs of endings. The values are those of the pair with the highest work of separation less the cost of its two cuts, which is the potential's less what the bare slabs gain in DFT. Band edges are those of the unstrained bulk crystals in HSE06, plus any spin–orbit shift, lined up by the atoms' potentials in each slab's middle, and followed to the interface along any field there. The spin–orbit shifts of Bi₂Te₂Se and RuSb₂ are HSE06's own, on that build. They're how far the whole zone's edges move, against the mean potential, when the coupling is turned on.", "check_against_measurements": {"summary": "The valence offsets were compared with published measurements on 103 pairs, whatever face was measured, and the conduction offsets on 40, many of them derived from measured gaps. They were 0.91 and 0.93 eV off (root mean square). Half of the valence offsets were within 0.38 eV, but 19 missed by over 1 eV, and the worst by 3.9 eV. Sorted afterwards, those with a face that is said to be made neutral by a partly filled plane, or with a warning of a field, did no better than predicting no change, and those with a gap of over 6 eV were about 1.2 eV off. The work and the dipole are unchecked. About a fifth of the library was added after this comparison: most of its magnets, ordered alloys and semimetals, every crystal of over 24 atoms, and those with Pr, Nd or a noble gas.", "properties": {"valence offset": {"bar": "missed, with a mean error in a change of 0.92 eV, against a bar of 0.35 and 1.76 for predicting no change", "least_change_taken_as_resolved": "0.95 eV"}, "conduction offset": {"bar": "missed, with a mean error in a change of 0.70 eV, against a bar of 0.35 and 1.42 for predicting no change", "least_change_taken_as_resolved": "0.95 eV"}}}, "known_limit": "Our DFT code often warns that a k-mesh, which is shifted off Γ, lacks the crystal's symmetry. For 107 bulk crystals with that warning, the HSE06 gaps were within 0.1 eV of VASP's. Its effect on the slabs is untested.", "warnings": ["Nothing tests how far the two crystals would react in time, or whether this interface could be grown. Other faces, endings or oxygen contents can give very different values."], "caution": "Some of these results are doubtful; see the notes after them.", "substrate": {"formula": "Bi2Te2Se", "space_group": "R-3m", "lattice_lengths_A": [4.306, 4.306, 30.945], "face": "(0001)", "cells_in_the_ending": 1, "outer_planes_before_relaxing": "Te, Bi at 1.8 Å", "on_the_relaxed_bare_face": "each element's outermost atom lies at a depth of 0.0 Å for Te, 1.8 Å for Bi and 3.6 Å for Se", "hse06_gap_eV": 0.24, "r2scan_rvv10_gap_without_spin_orbit_coupling_eV": 0.54, "spin_orbit_coupling_included": true, "bare_ionisation_energy_eV": 5.41, "bare_electron_affinity_eV": 5.17}, "film": {"formula": "RuSb2", "space_group": "Pnnm", "lattice_lengths_A": [5.96, 6.696, 3.201], "face": "(010)", "cells_in_the_ending": 1, "outer_planes_before_relaxing": "Sb, Ru at 0.9 Å, Sb at 1.9 Å", "on_the_relaxed_bare_face": "each element's outermost atom lies at a depth of 0.0 Å for Sb and 1.1 Å for Ru", "note": "The lattice lengths are the unstrained crystal's, and the bare levels the strained film's.", "hse06_gap_eV": 0.52, "r2scan_rvv10_gap_without_spin_orbit_coupling_eV": 0.17, "spin_orbit_coupling_included": true, "bare_ionisation_energy_eV": 5.32, "bare_electron_affinity_eV": 4.8}, "fit": "5 cells of RuSb₂(010) on 6 of Bi₂Te₂Se(0001), with [10-2] along [1-210], in 96.4 Å² and 195 atoms; the film is strained by +4.7% and −3.5% in the plane and −1.0% along its normal", "values": {"valence_offset_eV": 0.24, "conduction_offset_eV": 0.52, "work_of_separation_J_per_m2": 0.3, "shortest_distance_across_A": 3.19, "interface_dipole_eV": 0.14, "alignment": "staggered (type II), with the lower conduction edge in Bi₂Te₂Se and the higher valence edge in RuSb₂"}, "standard_errors": {}, "definitions": {"valence_offset_eV": "The film's valence edge less the substrate's.", "conduction_offset_eV": "The film's conduction edge less the substrate's.", "work_of_separation_J_per_m2": "The energy to part the interface into two relaxed slabs, with the film still strained.", "shortest_distance_across_A": "The shortest distance between an atom of the substrate and one of the film.", "interface_dipole_eV": "How far joining raises the film's levels against the substrate's, from where a common vacuum level puts them."}, "search": ["the learned potential PET-MAD, with D3's dispersion, relaxed 32 placings, and has a work of separation of 0.40 J/m² for this one", "Bi₂Te₂Se ends, before relaxing and in one cell of its face, in Te, Bi at 1.8 Å", "RuSb₂ ends, before relaxing and in one cell of its face, in Sb, Ru at 0.9 Å, Sb at 1.9 Å"], "other_endings": [], "bonding": "shortest distance across 3.19 Å (Sb–Te, the film's atom first); contacts within 1.17 times their covalent radii and 0.7 Å of both atoms' shortest: Sb–Te 1.0 per nm² at 3.19 Å", "structure": {"cell_A": [[-8.613, 0.0, 0.0], [2.153, -11.188, 0.0], [0.0, 0.0, 67.2]], "symbols": "Te Bi Se Bi Te Te Bi Se Bi Te Te Bi Se Bi Te Te Bi Se Bi Te Te Bi Se Bi Te Te Bi Se Bi Te Te Bi Se Bi Te Te Bi Se Bi Te Te Bi Se Bi Te Te Bi Se Bi Te Te Bi Se Bi Te Te Bi Se Bi Te Te Bi Se Bi Te Te Bi Se Bi Te Te Bi Se Bi Te Te Bi Se Bi Te Te Bi Se Bi Te Te Bi Se Bi Te Sb Ru Sb Sb Ru Sb Sb Ru Sb Sb Ru Sb Sb Ru Sb Sb Ru Sb Sb Ru Sb Sb Ru Sb Sb Ru Sb Sb Ru Sb Sb Ru Sb Sb Ru Sb Sb Ru Sb Sb Ru Sb Sb Ru Sb Sb Ru Sb Sb Ru Sb Sb Ru Sb Sb Ru Sb Sb Ru Sb Sb Ru Sb Sb Ru Sb Sb Ru Sb Sb Ru Sb Sb Ru Sb Sb Ru Sb Sb Ru Sb Sb Ru Sb Sb Ru Sb Sb Ru Sb Sb Ru Sb Sb Ru Sb Sb Ru Sb Sb Ru Sb Sb Ru Sb", "substrate_atoms": 90, "positions_from_the_learned_potential_A": [[-4.3, -7.45, 7.4], [-2.15, -6.21, 9.16], [-4.3, -4.97, 11.01], [0.0, -7.46, 12.85], [-2.15, -6.22, 14.6], [-4.31, -4.97, 17.71], [0.0, -7.46, 19.47], [-2.15, -6.22, 21.31], [-4.31, -4.97, 23.16], [-2.15, -3.73, 24.92], [-2.15, -6.22, 28.02], [-4.31, -4.97, 29.78], [-4.34, -7.48, 31.62], [-2.2, -6.18, 33.36], [-4.27, -4.97, 35.25], [-6.45, -3.72, 7.4], [-4.3, -2.48, 9.16], [-6.45, -1.24, 11.01], [-2.15, -3.73, 12.85], [-4.31, -2.49, 14.6], [-6.46, -1.24, 17.71], [-2.15, -3.73, 19.47], [-4.31, -2.49, 21.31], [-6.46, -1.24, 23.16], [-4.31, -0.0, 24.92], [-4.31, -2.49, 28.02], [-6.46, -1.24, 29.78], [-6.47, -3.78, 31.64], [-4.39, -2.52, 33.44], [-6.46, -1.26, 35.31], [0.01, -7.45, 7.4], [-6.45, -6.21, 9.16], [0.0, -4.97, 11.01], [-4.31, -7.46, 12.85], [-6.46, -6.22, 14.6], [0.0, -4.97, 17.71], [-4.31, -7.46, 19.47], [-6.46, -6.22, 21.31], [0.0, -4.97, 23.16], [-6.46, -3.73, 24.92], [-6.46, -6.22, 28.02], [0.0, -4.97, 29.78], [0.03, -7.46, 31.61], [-6.45, -6.27, 33.53], [-0.08, -5.03, 35.19], [-2.14, -3.72, 7.4], [0.01, -2.48, 9.16], [-2.15, -1.24, 11.01], [-6.46, -3.73, 12.85], [-0.0, -2.49, 14.6], [-2.15, -1.24, 17.71], [-6.46, -3.73, 19.47], [-0.0, -2.49, 21.31], [-2.15, -1.24, 23.16], [-0.0, -0.0, 24.92], [0.0, -2.49, 28.02], [-2.15, -1.24, 29.78], [-2.16, -3.68, 31.6], [0.04, -2.51, 33.45], [-2.18, -1.26, 35.12], [-2.14, -11.18, 7.4], [0.01, -9.94, 9.16], [-2.15, -8.7, 11.01], [2.15, -11.19, 12.85], [-0.0, -9.94, 14.6], [-2.15, -8.7, 17.71], [2.15, -11.19, 19.47], [0.0, -9.94, 21.31], [-2.15, -8.7, 23.16], [-0.0, -7.46, 24.92], [0.0, -9.94, 28.02], [-2.15, -8.7, 29.78], [-2.18, -11.17, 31.65], [0.02, -9.9, 33.43], [-2.12, -8.65, 35.16], [-6.45, -11.18, 7.4], [-4.3, -9.94, 9.16], [-6.45, -8.7, 11.01], [-2.15, -11.19, 12.85], [-4.31, -9.94, 14.6], [-6.46, -8.7, 17.71], [-2.15, -11.19, 19.47], [-4.31, -9.94, 21.31], [-6.46, -8.7, 23.16], [-4.31, -7.46, 24.92], [-4.31, -9.94, 28.02], [-6.46, -8.7, 29.78], [-8.58, -0.02, 31.63], [-4.33, -9.98, 33.51], [-6.49, -8.74, 35.35], [-2.43, -5.98, 59.8], [-4.35, -10.3, 58.69], [-3.99, -7.72, 57.95], [-0.74, -6.62, 56.4], [-3.2, -6.89, 55.51], [-3.51, -9.4, 54.58], [-2.43, -6.04, 53.12], [-4.28, -10.23, 52.19], [-3.97, -7.72, 51.26], [-0.74, -6.59, 49.81], [-3.2, -6.88, 48.88], [-3.51, -9.4, 47.95], [-2.43, -6.04, 46.49], [-4.28, -10.23, 45.56], [-3.97, -7.72, 44.63], [-0.74, -6.59, 43.18], [-3.2, -6.86, 42.23], [-3.5, -9.37, 41.36], [-2.42, -6.02, 39.82], [-4.2, -10.15, 39.04], [-3.97, -7.75, 37.98], [-0.28, -8.21, 59.8], [-4.35, -1.34, 58.69], [-1.84, -9.96, 57.95], [1.41, -8.85, 56.4], [-1.05, -9.12, 55.51], [-3.51, -0.45, 54.58], [-0.28, -8.28, 53.12], [-4.28, -1.28, 52.19], [-1.82, -9.95, 51.26], [1.41, -8.83, 49.81], [-1.05, -9.11, 48.88], [-3.51, -0.45, 47.95], [-0.28, -8.28, 46.49], [-4.28, -1.28, 45.56], [-1.82, -9.95, 44.63], [1.41, -8.83, 43.18], [-1.04, -9.1, 42.23], [-3.51, -0.43, 41.37], [-0.24, -8.22, 39.83], [-4.22, -1.23, 39.06], [-1.8, -10.01, 38.08], [-4.59, -3.74, 59.8], [-6.5, -8.06, 58.69], [-6.15, -5.48, 57.95], [-2.89, -4.38, 56.4], [-5.36, -4.65, 55.51], [-5.66, -7.16, 54.58], [-4.58, -3.8, 53.12], [-6.43, -8.0, 52.19], [-6.12, -5.48, 51.26], [-2.9, -4.35, 49.81], [-5.35, -4.64, 48.88], [-5.66, -7.16, 47.95], [-4.58, -3.8, 46.49], [-6.43, -8.0, 45.56], [-6.12, -5.48, 44.63], [-2.9, -4.35, 43.18], [-5.35, -4.63, 42.24], [-5.67, -7.14, 41.34], [-4.54, -3.77, 39.84], [-6.37, -7.93, 39.01], [-6.13, -5.48, 38.08], [-6.74, -1.5, 59.8], [-0.04, -5.82, 58.69], [0.31, -3.25, 57.95], [-5.05, -2.14, 56.4], [-7.51, -2.41, 55.51], [0.8, -4.92, 54.58], [-6.74, -1.57, 53.12], [0.03, -5.76, 52.19], [0.34, -3.24, 51.26], [-5.05, -2.11, 49.81], [-7.51, -2.4, 48.88], [0.8, -4.92, 47.95], [-6.74, -1.57, 46.49], [0.03, -5.76, 45.56], [0.34, -3.24, 44.63], [-5.05, -2.11, 43.18], [-7.5, -2.39, 42.24], [0.8, -4.9, 41.36], [-6.71, -1.53, 39.84], [0.08, -5.68, 39.05], [0.36, -3.25, 38.0], [1.87, -10.45, 59.8], [-2.2, -3.58, 58.69], [-1.84, -1.01, 57.95], [-5.05, -11.09, 56.4], [-1.05, -0.17, 55.51], [-1.35, -2.68, 54.58], [1.87, -10.52, 53.12], [-2.12, -3.52, 52.19], [-1.82, -1.0, 51.26], [-5.05, -11.06, 49.81], [-1.05, -0.16, 48.88], [-1.35, -2.68, 47.95], [1.87, -10.52, 46.49], [-2.12, -3.52, 45.56], [-1.82, -1.0, 44.63], [-5.05, -11.06, 43.18], [-1.04, -0.15, 42.23], [-1.35, -2.67, 41.36], [1.95, -10.44, 39.87], [-2.05, -3.47, 39.05], [-1.79, -1.05, 38.12]], "relaxed_positions_A": [[-4.3, -7.45, 7.4], [-2.15, -6.21, 9.16], [-4.3, -4.97, 11.01], [0.0, -7.46, 12.85], [-2.15, -6.22, 14.6], [-4.31, -4.97, 17.71], [0.0, -7.46, 19.47], [-2.15, -6.22, 21.31], [-4.31, -4.97, 23.16], [-2.15, -3.73, 24.92], [-2.15, -6.22, 28.02], [-4.31, -4.97, 29.78], [-4.35, -7.48, 31.6], [-2.18, -6.19, 33.35], [-4.25, -4.97, 35.2], [-6.45, -3.72, 7.4], [-4.3, -2.48, 9.16], [-6.45, -1.24, 11.01], [-2.15, -3.73, 12.85], [-4.31, -2.49, 14.6], [-6.46, -1.24, 17.71], [-2.15, -3.73, 19.47], [-4.31, -2.49, 21.31], [-6.46, -1.24, 23.16], [-4.31, 0.0, 24.92], [-4.31, -2.49, 28.02], [-6.46, -1.24, 29.78], [-6.48, -3.77, 31.64], [-4.35, -2.5, 33.41], [-6.46, -1.25, 35.29], [0.01, -7.45, 7.4], [-6.45, -6.21, 9.16], [0.0, -4.97, 11.01], [-4.31, -7.46, 12.85], [-6.46, -6.22, 14.6], [0.0, -4.97, 17.71], [-4.31, -7.46, 19.47], [-6.46, -6.22, 21.31], [0.0, -4.97, 23.16], [-6.46, -3.73, 24.92], [-6.46, -6.22, 28.02], [0.0, -4.97, 29.78], [0.05, -7.46, 31.6], [-6.46, -6.26, 33.51], [-0.07, -5.03, 35.18], [-2.14, -3.72, 7.4], [0.01, -2.48, 9.16], [-2.15, -1.24, 11.01], [-6.46, -3.73, 12.85], [0.0, -2.49, 14.6], [-2.15, -1.24, 17.71], [-6.46, -3.73, 19.47], [0.0, -2.49, 21.31], [-2.15, -1.24, 23.16], [0.0, 0.0, 24.92], [0.0, -2.49, 28.02], [-2.15, -1.24, 29.78], [-2.16, -3.67, 31.59], [0.02, -2.49, 33.46], [-2.2, -1.24, 35.12], [-2.14, -11.18, 7.4], [0.01, -9.94, 9.16], [-2.15, -8.7, 11.01], [2.15, -11.19, 12.85], [0.0, -9.94, 14.6], [-2.15, -8.7, 17.71], [2.15, -11.19, 19.47], [0.0, -9.94, 21.31], [-2.15, -8.7, 23.16], [0.0, -7.46, 24.92], [0.0, -9.94, 28.02], [-2.15, -8.7, 29.78], [-2.19, -11.16, 31.63], [0.0, -9.9, 33.43], [-2.12, -8.61, 35.15], [-6.45, -11.18, 7.4], [-4.3, -9.94, 9.16], [-6.45, -8.7, 11.01], [-2.15, -11.19, 12.85], [-4.31, -9.94, 14.6], [-6.46, -8.7, 17.71], [-2.15, -11.19, 19.47], [-4.31, -9.94, 21.31], [-6.46, -8.7, 23.16], [-4.31, -7.46, 24.92], [-4.31, -9.94, 28.02], [-6.46, -8.7, 29.78], [-8.57, -0.01, 31.64], [-4.32, -9.97, 33.51], [-6.5, -8.73, 35.33], [-2.41, -5.96, 59.93], [-4.33, -10.28, 58.82], [-3.97, -7.7, 58.08], [-0.72, -6.6, 56.53], [-3.18, -6.87, 55.64], [-3.48, -9.38, 54.71], [-2.41, -6.02, 53.25], [-4.25, -10.21, 52.32], [-3.95, -7.7, 51.39], [-0.72, -6.57, 49.94], [-3.18, -6.86, 49.01], [-3.48, -9.38, 48.08], [-2.41, -6.02, 46.62], [-4.25, -10.21, 45.69], [-3.95, -7.7, 44.76], [-0.72, -6.57, 43.31], [-3.17, -6.85, 42.36], [-3.47, -9.34, 41.46], [-2.43, -6.04, 39.94], [-4.18, -10.15, 39.18], [-3.96, -7.76, 38.07], [-0.25, -8.19, 59.93], [-4.33, -1.33, 58.82], [-1.81, -9.94, 58.08], [1.44, -8.83, 56.53], [-1.03, -9.1, 55.64], [-3.48, -0.43, 54.71], [-0.25, -8.26, 53.25], [-4.25, -1.26, 52.32], [-1.79, -9.93, 51.39], [1.44, -8.81, 49.94], [-1.02, -9.09, 49.01], [-3.48, -0.43, 48.08], [-0.25, -8.26, 46.62], [-4.25, -1.26, 45.69], [-1.79, -9.93, 44.76], [1.44, -8.81, 43.31], [-1.01, -9.09, 42.36], [-3.48, -0.4, 41.48], [-0.26, -8.26, 39.93], [-4.21, -1.26, 39.23], [-1.79, -10.08, 38.12], [-4.56, -3.72, 59.93], [-6.48, -8.04, 58.82], [-6.12, -5.46, 58.08], [-2.87, -4.36, 56.53], [-5.33, -4.63, 55.64], [-5.63, -7.14, 54.71], [-4.56, -3.79, 53.25], [-6.4, -7.98, 52.32], [-6.1, -5.46, 51.39], [-2.87, -4.33, 49.94], [-5.33, -4.62, 49.01], [-5.63, -7.14, 48.08], [-4.56, -3.79, 46.62], [-6.4, -7.98, 45.69], [-6.1, -5.46, 44.76], [-2.87, -4.33, 43.31], [-5.33, -4.62, 42.37], [-5.63, -7.11, 41.45], [-4.58, -3.81, 39.94], [-6.36, -7.91, 39.17], [-6.16, -5.52, 38.1], [-6.71, -1.48, 59.93], [-0.02, -5.8, 58.82], [0.34, -3.23, 58.08], [-5.02, -2.12, 56.53], [-7.48, -2.39, 55.64], [0.83, -4.9, 54.71], [-6.71, -1.55, 53.25], [0.05, -5.74, 52.32], [0.36, -3.22, 51.39], [-5.02, -2.09, 49.94], [-7.48, -2.38, 49.01], [0.83, -4.9, 48.08], [-6.71, -1.55, 46.62], [0.05, -5.74, 45.69], [0.36, -3.22, 44.76], [-5.02, -2.09, 43.31], [-7.48, -2.37, 42.37], [0.83, -4.88, 41.47], [-6.72, -1.55, 39.96], [0.07, -5.69, 39.21], [0.33, -3.28, 38.11], [1.9, -10.43, 59.93], [-2.17, -3.56, 58.82], [-1.81, -0.99, 58.08], [-5.02, -11.07, 56.53], [-1.03, -0.15, 55.64], [-1.33, -2.66, 54.71], [1.9, -10.5, 53.25], [-2.1, -3.5, 52.32], [-1.79, -0.98, 51.39], [-5.02, -11.05, 49.94], [-1.02, -0.14, 49.01], [-1.33, -2.66, 48.08], [1.9, -10.5, 46.62], [-2.1, -3.5, 45.69], [-1.79, -0.98, 44.76], [-5.02, -11.05, 43.31], [-1.01, -0.13, 42.37], [-1.32, -2.64, 41.48], [1.95, -10.44, 40.0], [-2.06, -3.47, 39.22], [-1.77, -1.05, 38.27]], "largest_force_eV_per_A": 0.067}, "notes_on_the_results": {"warnings": ["Spin–orbit coupling may close or invert Bi₂Te₂Se's gap, so its edges may be out by a few tenths of an eV.", "Alone, the slab of RuSb₂ has states deep in its gap, as a face that isn't fully reconstructed does. Its bare levels, the dipole and the work may therefore be far from a real surface's, and so may the line-up where the crystals hardly bond.", "The joined cell has next to no gap in r²SCAN, so the offsets depend on how the states there are filled.", "The comparison with measurements had no search of the whole zone, and took every spin–orbit shift from r²SCAN, so it doesn't test how the edges of Bi₂Te₂Se and RuSb₂ are found here."]}, "run_times": ["structure search with the learned potential PET-MAD and D3 (195 atoms): 232 s on 16 vCPUs (AMD EPYC).", "r²SCAN+rVV10 potentials and edges of a bulk crystal in our DFT code, 2 runs (5 to 6 atoms): 5 to 8 s each on 16 vCPUs (AMD EPYC).", "HSE06 band edges of a bulk crystal in our DFT code, 2 runs (5 to 6 atoms): 10 to 38 s each on 16 vCPUs (AMD EPYC, Intel Xeon).", "r²SCAN+rVV10 relaxation of a slab in our DFT code, 3 runs (90 to 195 atoms): 129 to 1,796 s each on 16 vCPUs (Intel Xeon).", "r²SCAN+rVV10 single point of a slab in our DFT code (195 atoms): 939 s on 60 vCPUs (Intel Xeon).", "r²SCAN+rVV10 single point of a slab in our DFT code, 2 runs (90 to 105 atoms): 175 to 231 s each on 16 vCPUs (Intel Xeon).", "HSE06 band edges of Bi₂Te₂Se, at listed points and over the zone, in our DFT code (5 atoms): 17 s on 16 vCPUs (Intel Xeon).", "HSE06 band edges of Bi₂Te₂Se over the zone, without and with spin–orbit coupling, each started from r²SCAN, in our DFT code (5 atoms): 172 s on 16 vCPUs (Intel Xeon).", "HSE06 band edges of RuSb₂, at listed points and over the zone, in our DFT code (6 atoms): 15 s on 16 vCPUs (AMD EPYC).", "HSE06 band edges of RuSb₂ over the zone, without and with spin–orbit coupling, each started from r²SCAN, in our DFT code (6 atoms): 76 s on 16 vCPUs (Intel Xeon)."]}